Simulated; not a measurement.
{"formula": "EuAl2Te4", "space_group": "P4/nbm", "property": "effective masses", "method": {"name": "r²SCAN+rVV10 without spin–orbit coupling or phonons, as the bare bands' conductivity masses, averaged over each edge's carriers at 300 K", "program": "The DFT code and BoltzTraP2 26.3.1", "known_error": "We have no test on magnets or on bands as narrow as its holes', whose masses depend strongly on the functional, and whose real carriers often hop as small polarons."}, "notes": ["A carrier's mass is the harmonic mean over directions.", "The distance to the next band is the least at one k-point, among the states within 0.1 eV of the edge.", "A density-of-states mass is that of one band with both spins which would hold as many carriers.", "Spin–orbit coupling splits a degenerate valence top, and can make the holes' density-of-states mass lighter.", "The moments are held in their order, which a real crystal may have lost at 300 K. Another order, even of nearly the same energy, can halve or double a heavy mass.", "Values are capped at 50 mₑ. A heavier mass is only rough, and the interpolation's noise can make it far too light.", "r²SCAN+rVV10 puts europium's filled 4f states too high, so the holes here may be theirs where a real crystal's aren't.", "Coordinates of k are in the reciprocal axes of the conventional cell.", "The remaining notes are on the crystal's structure and ground state.", "r²SCAN can make the volume of a compound of divalent Eu 5% too small.", "r²SCAN puts europium's filled 4f states too high, so the real gap may be much wider than r²SCAN's.", "The ground state's two gaps alone don't show whether spin–orbit coupling has inverted the bands.", "With spin–orbit coupling a gap in r²SCAN+rVV10 is usually too narrow, unless the bands are inverted, so it needn't be nearer the real one than the gap without.", "r²SCAN+rVV10 can choose the wrong magnetic order, or give one to a crystal that really has none."], "caution": "Some of these results are doubtful; see the notes after them.", "structure": {"origin_choice": 2, "cell": {"a": 8.188, "c": 6.713}, "sites": [["Eu", "2a", 0.25, 0.25, 0], ["Al", "2c", 0.75, 0.25, 0], ["Al", "2d", 0.75, 0.25, 0.5], ["Te", "8m", 0.0748, 0.9252, 0.2488]], "relaxed_in": "r²SCAN+rVV10", "starting_structure": "a guess, made by putting other elements into another crystal's structure, and relaxing or resizing it with learned potentials"}, "values": {"electron_mass_mₑ": 0.29, "electron_masses_by_direction_mₑ": {"in the ab plane": 0.32, "along c": 0.24}, "electron_density_of_states_mass_mₑ": 0.18, "effective_density_of_conduction_states_at_300_K_per_cm3": 1.9e+18, "conduction_bottom_at": "Γ", "distance_to_the_next_conduction_band_of_its_spin_eV": 0.92, "distance_to_the_conduction_bottom_of_the_other_spin_eV": 0.13, "hole_mass_mₑ": "over 50", "hole_masses_by_direction_mₑ": {"in the ab plane": "over 50", "along c": "over 50"}, "hole_density_of_states_mass_mₑ": 21, "effective_density_of_valence_states_at_300_K_per_cm3": 2.5e+21, "valence_top_at": "M", "distance_to_the_next_valence_band_of_its_spin_eV": 0.0, "distance_to_the_valence_top_of_the_other_spin_eV": 1.39}, "ground_state": {"method": "r²SCAN+rVV10", "program": "dft", "energy_above_hull_meV_per_atom": 0, "magnetic_order": "ferromagnetic", "kind_of_order_is_decided_in_this_method": false}, "notes_on_the_results": {"notes": ["Spin–orbit coupling, which is left out, takes much of r²SCAN+rVV10's gap, so the real masses may be far from these, and even several times lighter.", "Holes, whose edge lies at M: 60 mₑ in the ab plane and 120 along c, with a harmonic mean of 72. Their density-of-states mass, that of one band with both spins which would hold as many carriers as all their valleys do, is 21.4 mₑ. Two bands of one spin meet at the edge, to within 5 meV. The other spin's edge lies about 1.39 eV lower.", "HSE06 puts the valence top near k = (0.33, 0.33, 0), so the holes' masses may differ from these.", "The gap of these bands, 0.32 eV, is well under HSE06's, 1.81, so a light band's mass is probably too light.", "The interpolation failed our checks on a uniform k-mesh of 108 points, so these masses are from one of 300, with any finer points near the band edges.", "The remaining notes are on the crystal's structure and ground state.", "The magnetic order is undecided, since the lowest states are too close to rank with confidence.", "The gap depends on the order: in r²SCAN+rVV10 and on the same k-points, another state, with opposed spins and no net moment, has a gap that is 0.06 eV wider."]}, "run_times": {"this_property": ["r²SCAN+rVV10 single point with band energies, 12 runs (14 atoms, 96 k-points, spin-polarised): from 17 s (bands at 20 k-points) to 2.4 min (bands at 320 k-points) on 16 vCPUs, summing to 10 min.", "BoltzTraP2, band interpolation and Boltzmann transport, 2 runs (14 atoms, 16 bands): 7 s (136 irreducible k-points) and 22 s (475 irreducible k-points) on 4 vCPUs (AMD EPYC).", "Together these used 2.7 vCPU-hours."]}}